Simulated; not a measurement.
{"formula": "CsGd(SO4)2", "space_group": "P-3", "property": "relaxed structure and formation energy", "method": {"name": "r²SCAN", "program": "dft", "known_error": "On oxides and halides in our tests, it missed measured formation enthalpies by 0.07 eV per atom and volumes by 1% on average. Its competing phases and elements may have used any of our builds. Put on one zero, their energies agreed within 0.13 meV per atom in nine of ten, but about one magnetic run in fifty ended in another state."}, "notes": ["A learned potential took the relaxation's first steps, and DFT finished it. No distortion of lower symmetry was looked for, except any that an order of spins or orbitals brings, so the crystal may be unstable against one.", "The hull is built from a list of measured and predicted phases of these elements, in the same method. Most of those were relaxed by a learned potential and then loosely by DFT, which in a few left the potential's cell as it was.", "A label such as O1 counts that element's sites, in the structure's order.", "Our list of phases has no other structure of this formula, so none was compared.", "The gap in r²SCAN is typically 20 to 30% too narrow, by our tests.", "r²SCAN can choose the wrong magnetic order, or give one to a crystal that really has none."], "caution": "Some of these results are doubtful; see the notes after them.", "values": {"formation_energy_eV_per_atom": -2.235, "energy_above_hull_meV_per_atom": 0, "cohesive_energy_eV_per_atom": 5.01, "band_gap_eV": 4.75, "gap_is_direct": true, "least_direct_gap_eV": 4.75, "density_g_per_cm3": 3.68, "volume_Å3_per_atom": 18.15, "magnetic_order": "ferromagnetic", "kind_of_order_is_decided_in_this_method": false, "net_moment_μB_per_formula_unit": 7.0, "dimensions_of_bonding": 3, "is_polar": false, "nearest_neighbours_Å": {"S–O": 1.45, "Gd–O": 2.28, "Cs–O": 3.26}, "neighbours": {"Cs": "12 O (6 at 3.26 and 6 at 3.49 Å)", "Gd": "6 O at 2.28 Å [GdO₆ octahedron, angles 87 to 93°]", "S": "4 O (1 at 1.45 and 3 at 1.49 Å)", "O1": "1 S at 1.45 Å and 3 Cs at 3.26 Å", "O2": "1 S at 1.49 Å, 1 Gd at 2.28 Å and 1 Cs at 3.49 Å"}, "lowest_mixture_of_other_formulas": [{"formula": "Cs3Gd(SO4)3", "space_group": "C2/c", "share_of_atoms": 0.528, "formation_energy_eV_per_atom": -2.183}, {"formula": "Gd2(SO4)3", "space_group": "C2/c", "share_of_atoms": 0.472, "formation_energy_eV_per_atom": -2.289, "structure_is_by_analogy": true}], "energy_above_that_mixture_meV_per_atom": -2}, "structure": {"cell": {"a": 5.361, "c": 8.753}, "sites": [["Cs", "1a", 0, 0, 0], ["Gd", "1b", 0, 0, 0.5], ["S", "2d", "1/3", "2/3", 0.2812], ["O", "2d", "1/3", "2/3", 0.1156], ["O", "6g", 0.1145, 0.3798, 0.3415]], "relaxed_in": "r²SCAN", "before_relaxation": {"source": "a guess, made by putting other elements into another crystal's structure, and relaxing or resizing it with learned potentials", "space_group": "P-3", "cell": {"a": 5.37, "c": 8.798}, "sites": [["Cs", "1a", 0, 0, 0], ["Gd", "1b", 0, 0, 0.5], ["S", "2d", "1/3", "2/3", 0.2834], ["O", "2d", "1/3", "2/3", 0.1193], ["O", "6g", 0.1179, 0.3804, 0.3431]]}}, "notes_on_the_results": {"notes": ["Another state ties with parallel spins, which are shown by convention.", "The lowest orders that were compared lie within 1 meV per magnetic atom of each other, so in this method the crystal would order only below about 10 K, if at all, unless other pairs of spins couple more strongly.", "Through its 6 O, Gd shares corners with 6 S. Through its 4 O, S shares corners with 3 Gd. That count leaves out Cs.", "The formation energy is relative to bcc Cs, ferromagnetic hcp Gd, orthorhombic S₈ and O₂ molecules.", "The relaxed crystal is itself among the listed phases, one built by analogy with a form of CsYS₂O₈.", "The magnetic order is undecided, since the lowest states are too close to rank with confidence.", "The band gap is direct, at Γ. Both edges of the gap belong to the minority spin. The conduction bands are as low at A, to within 0.01 eV."]}, "run_times": {"relaxation_and_ground_state": ["The learned potential PET-OMat, first guess at the structure, which DFT may not use (12 atoms): 8 s on 4 vCPUs (AMD EPYC).", "r²SCAN single point, 3 runs (12 atoms, spin-polarised): from 17 s (48 k-points) to 23 s (72 k-points, light settings) on 4 vCPUs (Intel Xeon), summing to 59 s.", "r²SCAN single point, 5 runs (spin-polarised): from 6 s (24 atoms, 24 k-points, light settings) to 18 s (24 atoms, 96 k-points) on 16 vCPUs, summing to 58 s.", "r²SCAN relaxation (12 atoms, 48 k-points, spin-polarised, 6 steps): 17 s on 16 vCPUs (Intel Xeon).", "r²SCAN single point with band energies, 2 runs (12 atoms, 192 k-points, spin-polarised): 9 s (bands at 26 k-points) and 11 s (bands at 53 k-points) on 16 vCPUs (AMD EPYC).", "Together these used 30 vCPU-minutes."]}}